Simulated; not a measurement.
{"material": "I-42d SiO₂(110) on I4/mmm Bi₂O₂Te(101)", "family": "junctions of semiconductors and insulators", "design": {"substrate": "Bi2O2Te", "film": "SiO2 I-42d", "fit": 1}, "method": "One abrupt interface between two stoichiometric slabs in vacuum, at 0 K, with the film strained to the substrate. Indices are on the axes of each space group's standard setting. Each crystal was relaxed beforehand in r²SCAN+rVV10 in VASP. The learned potential PET-MAD ranked its faces and endings, and with D3 chose the arrangement, and but for magnetic metals and some other magnets set the film's thinning and inner displacements and each slab's far face, which DFT holds as they are. r²SCAN+rVV10 in our DFT code (PAW, 480 eV, dipole correction) relaxed up to 6 Å on each side of the interface, and the same atoms of each slab alone, for up to three pairs of endings. The values are those of the pair with the highest work of separation less the cost of its two cuts, which is the potential's less what the bare slabs gain in DFT. That pair's bare film is then compared, by its shape, with a table, made once beforehand, of the substrates that this library's calculations relaxed for the same cut of its face. Here the most like of them lies clearly above the lowest in a cell that tiles this one, of those with no more paired anions. So the film is also started from that lowest slab, strained to fit, and relaxed and run in the same way as the search's. It ends 0.57 J/m² lower, so the work of separation, the film's bare levels and the dipole are that film's. The field that carries the film's band edges to the interface in the joined cell is still fitted with the search's own film. Band edges are those of the unstrained bulk crystals in HSE06, plus any spin–orbit shift, lined up by the atoms' potentials in each slab's middle, and followed to the interface along any field there. The spin–orbit shifts of Bi₂O₂Te are HSE06's own, on that build. They're how far the whole zone's edges move, against the mean potential, when the coupling is turned on.", "check_against_measurements": {"summary": "The valence offsets were compared with published measurements on 103 pairs, whatever face was measured, and the conduction offsets on 40, many of them derived from measured gaps. They were 0.91 and 0.93 eV off (root mean square). Half of the valence offsets were within 0.38 eV, but 19 missed by over 1 eV, and the worst by 3.9 eV. Sorted afterwards, those with a face that is said to be made neutral by a partly filled plane, or with a warning of a field, did no better than predicting no change, and those with a gap of over 6 eV were about 1.2 eV off. The work and the dipole are unchecked. About a fifth of the library was added after this comparison: most of its magnets, ordered alloys and semimetals, every crystal of over 24 atoms, and those with Pr, Nd or a noble gas.", "properties": {"valence offset": {"bar": "missed, with a mean error in a change of 0.92 eV, against a bar of 0.35 and 1.76 for predicting no change", "least_change_taken_as_resolved": "0.95 eV"}, "conduction offset": {"bar": "missed, with a mean error in a change of 0.70 eV, against a bar of 0.35 and 1.42 for predicting no change", "least_change_taken_as_resolved": "0.95 eV"}}}, "known_limit": "Our DFT code often warns that a k-mesh, which is shifted off Γ, lacks the crystal's symmetry. For 107 bulk crystals with that warning, the HSE06 gaps were within 0.1 eV of VASP's. Its effect on the slabs is untested.", "warnings": ["Nothing tests how far the two crystals would react in time, or whether this interface could be grown. Other faces, endings or oxygen contents can give very different values."], "caution": "Some of these results are doubtful; see the notes after them.", "substrate": {"formula": "Bi2O2Te", "space_group": "I4/mmm", "lattice_lengths_A": [3.98, 3.98, 12.696], "face": "(101)", "cells_in_the_ending": 1, "outer_planes_before_relaxing": "Bi, O at 0.4 Å, Te at 1.3 Å, O at 2.3 Å", "on_the_relaxed_bare_face": "each element's outermost atom lies at a depth of 0.0 Å for Bi, 0.3 Å for O and 0.9 Å for Te", "hse06_gap_eV": 0.1, "r2scan_rvv10_gap_without_spin_orbit_coupling_eV": 0.18, "spin_orbit_coupling_included": true, "bare_ionisation_energy_eV": 4.16, "bare_electron_affinity_eV": 4.06}, "film": {"formula": "SiO2", "space_group": "I-42d", "lattice_lengths_A": [4.886, 4.886, 7.298], "face": "(110)", "cells_in_the_ending": 1, "outer_planes_before_relaxing": "O, Si at 0.5 Å, O at 1.0 Å, O at 1.7 Å", "on_the_relaxed_bare_face": "each element's outermost atom lies at a depth of 0.0 Å for O and 1.4 Å for Si", "note": "The lattice lengths are the unstrained crystal's, and the bare levels the strained film's.", "hse06_gap_eV": 7.83, "r2scan_rvv10_gap_without_spin_orbit_coupling_eV": 6.53, "spin_orbit_coupling_included": false, "bare_ionisation_energy_eV": null, "bare_electron_affinity_eV": null}, "fit": "3 cells of SiO₂(110) on 3 of Bi₂O₂Te(101), with [1-10] along [1-1-1], in 79.4 Å² and 189 atoms; the film is strained by +4.5% and +0.5% in the plane and −2.6% along its normal", "values": {"valence_offset_eV": -3.77, "conduction_offset_eV": 3.96, "work_of_separation_J_per_m2": null, "shortest_distance_across_A": 1.61, "interface_dipole_eV": null, "alignment": "straddling (type I), with the lower conduction edge in Bi₂O₂Te and the higher valence edge in Bi₂O₂Te"}, "standard_errors": {}, "definitions": {"valence_offset_eV": "The film's valence edge less the substrate's.", "conduction_offset_eV": "The film's conduction edge less the substrate's.", "work_of_separation_J_per_m2": "The energy to part the interface into two relaxed slabs, with the film still strained.", "shortest_distance_across_A": "The shortest distance between an atom of the substrate and one of the film.", "interface_dipole_eV": "How far joining raises the film's levels against the substrate's, from where a common vacuum level puts them."}, "search": ["Bi₂O₂Te ends, before relaxing and in one cell of its face, in Bi, O at 0.4 Å, Te at 1.3 Å, O at 2.3 Å", "SiO₂ ends, before relaxing and in one cell of its face, in O, Si at 0.5 Å, O at 1.0 Å, O at 1.7 Å"], "other_endings": [], "bonding": "shortest distance across 1.61 Å (Si–O, the film's atom first); contacts within 1.17 times their covalent radii and 0.7 Å of both atoms' shortest: Si–O 1.3 per nm² at 1.61 Å, O–Bi 2.5 per nm² at 2.18–2.23 Å, Si–Te 1.3 per nm² at 2.54 Å", "structure": {"cell_A": [[1.99, 6.653, 0.0], [-11.939, 0.0, 0.0], [0.0, 0.0, 56.0]], "symbols": "Bi O Te O Bi Bi O Te O Bi Bi O Te O Bi Bi O Te O Bi Bi O Te O Bi Bi O Te O Bi Bi O Te O Bi Bi O Te O Bi Bi O Te O Bi Bi O Te O Bi Bi O Te O Bi Bi O Te O Bi Bi O Te O Bi Bi O Te O Bi Bi O Te O Bi Bi O Te O Bi Bi O Te O Bi Bi O Te O Bi O Si O O Si O O Si O O Si O O Si O O Si O O Si O O Si O O Si O O Si O O Si O O Si O O Si O O Si O O Si O O Si O O Si O O Si O O Si O O Si O O Si O O Si O O Si O O Si O O Si O O Si O O Si O O Si O O Si O O Si O O Si O O Si O O Si O", "substrate_atoms": 90, "positions_from_the_learned_potential_A": [[-7.97, 1.5, 7.47], [-5.97, 2.65, 7.72], [-7.96, 5.94, 8.4], [-7.96, 2.26, 9.51], [-5.97, 3.42, 9.74], [-7.96, 0.48, 11.06], [-5.97, 1.7, 11.37], [-7.96, 4.76, 12.31], [-7.96, 1.14, 13.26], [-5.97, 2.31, 13.62], [-5.97, 6.02, 14.79], [-5.97, 0.54, 15.15], [-7.96, 3.57, 16.1], [-5.97, 6.6, 17.05], [-5.97, 1.12, 17.42], [-5.97, 4.83, 18.58], [-7.96, 6.0, 18.95], [-7.96, 2.38, 19.9], [-5.97, 5.41, 20.85], [-7.96, 6.58, 21.22], [-5.97, 3.64, 22.38], [-7.96, 4.81, 22.75], [-7.91, 1.26, 23.7], [-5.93, 4.27, 24.55], [-8.03, 5.57, 25.0], [-6.04, 2.6, 25.98], [-7.76, 3.84, 26.5], [-7.68, 0.06, 27.52], [-6.06, 3.26, 29.46], [-7.92, 5.5, 28.97], [-3.99, 1.5, 7.47], [-1.99, 2.65, 7.72], [-3.98, 5.94, 8.4], [-3.98, 2.26, 9.51], [-1.99, 3.42, 9.74], [-3.98, 0.48, 11.06], [-1.99, 1.7, 11.37], [-3.98, 4.76, 12.31], [-3.98, 1.14, 13.26], [-1.99, 2.31, 13.62], [-1.99, 6.02, 14.79], [-1.99, 0.54, 15.15], [-3.98, 3.57, 16.1], [-1.99, 6.6, 17.05], [-1.99, 1.12, 17.42], [-1.99, 4.83, 18.58], [-3.98, 6.0, 18.95], [-3.98, 2.38, 19.9], [-1.99, 5.41, 20.85], [-3.98, 6.58, 21.22], [-1.99, 3.64, 22.38], [-3.98, 4.81, 22.75], [-4.0, 1.15, 23.72], [-2.02, 4.22, 24.65], [-4.02, 5.4, 24.98], [-2.15, 2.47, 26.17], [-4.08, 3.68, 26.45], [-1.2, 6.02, 28.72], [-2.36, 2.71, 28.32], [-3.84, 4.16, 28.99], [-0.01, 1.5, 7.47], [-9.95, 2.65, 7.72], [0.0, 5.94, 8.4], [-0.0, 2.26, 9.51], [-9.95, 3.42, 9.74], [-0.0, 0.48, 11.06], [-9.95, 1.7, 11.37], [0.0, 4.76, 12.31], [0.0, 1.14, 13.26], [-9.95, 2.31, 13.62], [-9.95, 6.02, 14.79], [-9.95, 0.54, 15.15], [-0.0, 3.57, 16.1], [-9.95, 6.6, 17.05], [-9.95, 1.12, 17.42], [-9.95, 4.83, 18.58], [0.0, 6.0, 18.95], [0.0, 2.38, 19.9], [-9.95, 5.41, 20.85], [0.0, 6.58, 21.22], [-9.95, 3.64, 22.38], [0.0, 4.81, 22.75], [-0.01, 1.16, 23.62], [-9.95, 4.26, 24.69], [0.03, 5.26, 25.05], [-9.65, 2.62, 26.45], [-0.18, 3.5, 26.57], [-11.83, 0.17, 27.28], [-9.93, 3.61, 28.26], [-0.05, 3.27, 28.82], [-2.73, 4.07, 48.53], [-2.47, 2.81, 47.74], [-3.49, 1.62, 47.46], [-1.11, 2.49, 46.93], [0.08, 3.4, 46.32], [-5.19, 2.54, 45.71], [-3.8, 0.36, 45.17], [-1.33, 5.59, 44.58], [-2.62, 4.76, 44.08], [-4.94, 3.64, 43.36], [-3.67, 4.53, 42.87], [-1.57, 1.53, 42.38], [-2.9, 3.75, 41.69], [-2.35, 2.31, 41.2], [-3.61, 1.42, 40.71], [-1.29, 2.53, 39.99], [-0.03, 3.42, 39.51], [-5.22, 2.64, 39.02], [-3.89, 0.42, 38.33], [-1.35, 5.64, 37.83], [-2.61, 4.75, 37.35], [-4.94, 3.64, 36.63], [-3.67, 4.53, 36.15], [-1.62, 1.48, 35.53], [-2.85, 3.79, 34.95], [-2.3, 2.37, 34.36], [-3.62, 1.66, 33.73], [-1.15, 2.57, 33.2], [0.17, 3.32, 32.63], [-5.46, 2.32, 31.87], [-3.95, 0.09, 31.75], [-1.7, 5.3, 31.13], [-2.91, 4.27, 30.99], [-7.38, 1.86, 48.53], [-7.11, 0.6, 47.74], [-6.15, 6.05, 47.46], [-5.76, 0.27, 46.93], [-4.56, 1.19, 46.32], [-9.84, 0.32, 45.71], [-6.45, 4.79, 45.17], [-5.97, 3.37, 44.58], [-7.26, 2.54, 44.08], [-9.58, 1.42, 43.36], [-8.32, 2.31, 42.87], [-4.23, 5.97, 42.38], [-7.54, 1.53, 41.69], [-6.99, 0.09, 41.2], [-6.26, 5.86, 40.71], [-5.93, 0.31, 39.99], [-4.67, 1.2, 39.51], [-9.87, 0.42, 39.02], [-6.54, 4.86, 38.33], [-6.0, 3.42, 37.83], [-7.26, 2.53, 37.35], [-9.58, 1.42, 36.63], [-8.32, 2.31, 36.15], [-4.2, 6.0, 35.75], [-7.62, 1.45, 34.96], [-6.99, 0.03, 34.54], [-6.1, 5.59, 34.04], [-5.93, 0.3, 33.37], [-4.74, 1.14, 32.7], [-9.31, 0.46, 32.4], [-6.67, 4.65, 31.57], [-6.58, 3.1, 30.97], [-8.09, 2.44, 31.13], [-10.03, 6.29, 48.53], [-9.76, 5.03, 47.74], [-10.79, 3.83, 47.46], [-8.41, 4.71, 46.93], [-7.21, 5.62, 46.32], [-0.55, 4.76, 45.71], [-11.09, 2.58, 45.17], [-10.61, 1.16, 44.58], [0.03, 0.32, 44.08], [-0.29, 5.85, 43.36], [-1.02, 0.09, 42.87], [-8.87, 3.75, 42.38], [1.75, 5.97, 41.69], [-9.64, 4.53, 41.2], [1.03, 3.64, 40.71], [-8.58, 4.75, 39.99], [-7.32, 5.64, 39.51], [-0.58, 4.86, 39.02], [0.75, 2.64, 38.33], [-10.64, 1.2, 37.83], [0.04, 0.31, 37.35], [-0.29, 5.85, 36.63], [-1.02, 0.09, 36.15], [-8.83, 3.73, 35.59], [1.77, 5.98, 34.98], [-9.6, 4.58, 34.45], [1.08, 3.74, 33.89], [-8.57, 4.91, 33.26], [-7.16, 5.56, 32.82], [-0.36, 4.61, 31.77], [-10.79, 2.5, 31.61], [-9.48, 1.56, 31.23], [-9.86, 0.81, 29.87]], "relaxed_positions_A": [[-7.97, 1.5, 7.47], [-5.97, 2.65, 7.72], [-7.96, 5.94, 8.4], [-7.96, 2.26, 9.51], [-5.97, 3.42, 9.74], [-7.96, 0.48, 11.06], [-5.97, 1.7, 11.37], [-7.96, 4.76, 12.31], [-7.96, 1.14, 13.26], [-5.97, 2.31, 13.62], [-5.97, 6.02, 14.79], [-5.97, 0.54, 15.15], [-7.96, 3.57, 16.1], [-5.97, 6.6, 17.05], [-5.97, 1.12, 17.42], [-5.97, 4.83, 18.58], [-7.96, 6.0, 18.95], [-7.96, 2.38, 19.9], [-5.97, 5.41, 20.85], [-7.96, 6.58, 21.22], [-5.97, 3.64, 22.38], [-7.96, 4.81, 22.75], [-7.89, 1.26, 23.73], [-5.93, 4.25, 24.57], [-8.03, 5.56, 25.01], [-6.04, 2.6, 26.02], [-7.78, 3.83, 26.51], [-7.66, 0.03, 27.52], [-6.07, 3.27, 29.47], [-7.92, 5.5, 28.97], [-3.99, 1.5, 7.47], [-1.99, 2.65, 7.72], [-3.98, 5.94, 8.4], [-3.98, 2.26, 9.51], [-1.99, 3.42, 9.74], [-3.98, 0.48, 11.06], [-1.99, 1.7, 11.37], [-3.98, 4.76, 12.31], [-3.98, 1.14, 13.26], [-1.99, 2.31, 13.62], [-1.99, 6.02, 14.79], [-1.99, 0.54, 15.15], [-3.98, 3.57, 16.1], [-1.99, 6.6, 17.05], [-1.99, 1.12, 17.42], [-1.99, 4.83, 18.58], [-3.98, 6.0, 18.95], [-3.98, 2.38, 19.9], [-1.99, 5.41, 20.85], [-3.98, 6.58, 21.22], [-1.99, 3.64, 22.38], [-3.98, 4.81, 22.75], [-4.01, 1.15, 23.74], [-1.99, 4.2, 24.66], [-4.03, 5.39, 24.98], [-2.12, 2.47, 26.16], [-4.04, 3.67, 26.46], [-1.26, 6.06, 28.71], [-2.31, 2.74, 28.32], [-3.83, 4.15, 28.97], [-0.01, 1.5, 7.47], [-9.95, 2.65, 7.72], [0.0, 5.94, 8.4], [-0.0, 2.26, 9.51], [-9.95, 3.42, 9.74], [-0.0, 0.48, 11.06], [-9.95, 1.7, 11.37], [0.0, 4.76, 12.31], [0.0, 1.14, 13.26], [-9.95, 2.31, 13.62], [-9.95, 6.02, 14.79], [-9.95, 0.54, 15.15], [0.0, 3.57, 16.1], [-9.95, 6.6, 17.05], [-9.95, 1.12, 17.42], [-9.95, 4.83, 18.58], [0.0, 6.0, 18.95], [0.0, 2.38, 19.9], [-9.95, 5.41, 20.85], [0.0, 6.58, 21.22], [-9.95, 3.64, 22.38], [0.0, 4.81, 22.75], [-0.01, 1.16, 23.61], [-9.95, 4.27, 24.7], [0.03, 5.28, 25.03], [-9.68, 2.63, 26.48], [-0.15, 3.51, 26.58], [-11.84, 0.17, 27.3], [-9.92, 3.64, 28.29], [-0.05, 3.3, 28.82], [-2.74, 4.11, 48.53], [-2.48, 2.85, 47.75], [-3.5, 1.65, 47.46], [-1.12, 2.53, 46.93], [0.07, 3.44, 46.32], [-5.2, 2.57, 45.71], [-3.81, 0.39, 45.17], [-1.33, 5.63, 44.58], [-2.63, 4.79, 44.08], [-4.94, 3.67, 43.36], [-3.68, 4.56, 42.88], [-1.58, 1.56, 42.39], [-2.9, 3.78, 41.69], [-2.36, 2.34, 41.2], [-3.62, 1.45, 40.71], [-1.3, 2.56, 39.99], [-0.03, 3.45, 39.51], [-5.23, 2.67, 39.02], [-3.9, 0.46, 38.33], [-1.36, 5.67, 37.83], [-2.62, 4.78, 37.35], [-4.94, 3.67, 36.63], [-3.68, 4.56, 36.15], [-1.63, 1.52, 35.55], [-2.86, 3.82, 34.96], [-2.31, 2.4, 34.36], [-3.63, 1.69, 33.76], [-1.16, 2.6, 33.22], [0.16, 3.34, 32.63], [-5.45, 2.31, 31.85], [-3.92, 0.09, 31.8], [-1.71, 5.32, 31.1], [-2.94, 4.3, 31.01], [-7.38, 1.89, 48.53], [-7.12, 0.63, 47.75], [-6.16, 6.09, 47.46], [-5.76, 0.31, 46.93], [-4.57, 1.22, 46.32], [-9.84, 0.35, 45.71], [-6.46, 4.83, 45.17], [-5.98, 3.41, 44.58], [-7.27, 2.57, 44.08], [-9.59, 1.45, 43.36], [-8.33, 2.34, 42.88], [-4.24, 6.0, 42.39], [-7.55, 1.57, 41.69], [-7.0, 0.13, 41.2], [-6.27, 5.89, 40.71], [-5.94, 0.34, 39.99], [-4.68, 1.23, 39.51], [-9.87, 0.46, 39.02], [-6.55, 4.89, 38.33], [-6.0, 3.45, 37.83], [-7.27, 2.56, 37.35], [-9.59, 1.45, 36.63], [-8.33, 2.34, 36.15], [-4.21, 6.04, 35.78], [-7.62, 1.48, 34.97], [-6.99, 0.06, 34.55], [-6.1, 5.61, 34.07], [-5.92, 0.31, 33.38], [-4.73, 1.14, 32.71], [-9.28, 0.46, 32.41], [-6.65, 4.63, 31.6], [-6.58, 3.1, 30.98], [-8.09, 2.45, 31.15], [-10.04, 6.33, 48.53], [-9.77, 5.06, 47.75], [-10.8, 3.87, 47.46], [-8.42, 4.74, 46.93], [-7.22, 5.66, 46.32], [-0.56, 4.79, 45.71], [-11.1, 2.61, 45.17], [-10.62, 1.19, 44.58], [0.03, 0.35, 44.08], [-0.3, 5.89, 43.36], [-1.03, 0.13, 42.88], [-8.88, 3.78, 42.39], [1.74, 6.0, 41.69], [-9.65, 4.56, 41.2], [1.03, 3.67, 40.71], [-8.59, 4.78, 39.99], [-7.33, 5.67, 39.51], [-0.59, 4.89, 39.02], [0.74, 2.67, 38.33], [-10.65, 1.23, 37.83], [0.03, 0.35, 37.35], [-0.3, 5.89, 36.63], [-1.03, 0.13, 36.15], [-8.85, 3.77, 35.6], [1.78, 6.02, 34.99], [-9.61, 4.62, 34.45], [1.05, 3.8, 33.9], [-8.57, 4.94, 33.27], [-7.15, 5.57, 32.83], [-0.37, 4.6, 31.73], [-10.78, 2.5, 31.66], [-9.47, 1.57, 31.23], [-9.88, 0.82, 29.89]], "largest_force_eV_per_A": 0.064}, "notes_on_the_results": {"warnings": ["Spin–orbit coupling may close or invert Bi₂O₂Te's gap, so its edges may be out by a few tenths of an eV.", "The joined cell has rearranged, moving an atom of Te in Bi₂O₂Te by 1.5 Å and an atom of O in SiO₂ by 2.2 Å, and another search could end elsewhere.", "Alone, the slab of SiO₂ has rearranged, moving an atom of O by 2.7 Å. Its bare levels are that slab's, and the work is measured against it.", "The joined cell is the search's own, and wasn't started again from the lower bare film, so it may not be the lowest. A lower one would have a higher work, and could have another line-up and dipole.", "The comparison with measurements had each search's own bare slabs and joined cell, so it doesn't test a work that is found this way.", "The comparison with measurements had no search of the whole zone, and took every spin–orbit shift from r²SCAN, so it doesn't test how the edges of Bi₂O₂Te are found here."], "why_null": "Values of bare_ionisation_energy_eV, bare_electron_affinity_eV, work_of_separation_J_per_m2 and interface_dipole_eV that aren't known to be sound are left out."}, "run_times": ["structure search with the learned potential PET-MAD and D3 (189 atoms): 708 s on 16 vCPUs (AMD EPYC).", "r²SCAN+rVV10 potentials and edges of a bulk crystal in our DFT code, 2 runs (5 to 6 atoms): 5 to 6 s each on 16 vCPUs (AMD EPYC, Intel Xeon).", "HSE06 band edges of a bulk crystal in our DFT code, 2 runs (5 to 6 atoms): 6 to 8 s each on 16 vCPUs (AMD EPYC).", "r²SCAN+rVV10 relaxation of a slab in our DFT code, 3 runs (90 to 189 atoms): 196 to 1,620 s each on 16 vCPUs (Intel Xeon).", "r²SCAN+rVV10 single point of a slab in our DFT code, 3 runs (90 to 189 atoms): 47 to 227 s each on 16 vCPUs (AMD EPYC, Intel Xeon).", "r²SCAN+rVV10 relaxation of the film that starts from the table's slab in our DFT code (99 atoms): 131 s on 16 vCPUs (Intel Xeon).", "r²SCAN+rVV10 single point of the film that starts from the table's slab in our DFT code (99 atoms): 43 s on 16 vCPUs (Intel Xeon).", "HSE06 band edges of Bi₂O₂Te, at listed points and over the zone, in our DFT code (5 atoms): 12 s on 16 vCPUs (AMD EPYC).", "HSE06 band edges of Bi₂O₂Te over the zone, without and with spin–orbit coupling, each started from r²SCAN, in our DFT code (5 atoms): 234 s on 16 vCPUs (Intel Xeon).", "HSE06 band edges of SiO₂, at listed points and over the zone, in our DFT code (6 atoms): 9 s on 16 vCPUs (AMD EPYC)."]}